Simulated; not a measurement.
{"subject": "Diffusion of Cu along the Σ7 (0001) twist boundary of Ru (hcp)", "series": ["Solutes and the host's own atoms diffusing along the Σ7 (0001) twist boundary of Ru (hcp), in which the moving element changes", "Diffusion of Cu along grain boundaries of Ru (hcp), in which the boundary changes", "Diffusion of Cu along the Σ7 (0001) twist boundary of metals, in which the host changes"], "method": "Plane-wave PAW r²SCAN, at a cutoff of 450 eV, with no spin–orbit coupling, zero-point energy, tunnelling or entropy. The periodic cell has 252 sites and one defect, 12.4 Å from its images. Its size is fixed, as are the atoms at its second boundary, 12.9 Å away. The perfect crystal's cell has 96 sites, and meshes that are about as dense. A learned potential proposed the defect's forms and the hops between them, some of several atoms at once, within about 4.5 Å of the boundary. An optimiser of ours then relaxed on r²SCAN's forces the forms that might be lowest, and the forms and saddles of the lowest routes, aiming at 0.03 eV/Å, on 4 k-points and with a Gaussian smearing of 0.25 eV. Those runs had no spin. It passed by those of the host's hops that the potential, corrected by the case's DFT results, put about 0.3 eV or more under their route's top. Hops in which atoms pass from site to site in a ring round the cell were left out. Each relaxed hop was traced from end to end, in steps that move no atom by more than about 1 Å, so a short one may have no points but its ends and its top. No frequencies were calculated. Each energy is a single point on 20 k-points, with a search for lower electronic states, extrapolated from a smearing of 0.15 eV. There the program solves a few k-points and interpolates to the rest, and the search's trials take a coarser mesh. The other methods are such single points on r²SCAN's deciding structures, on 20 k-points, scaled to their own volume of Ru: PBEsol (360 eV, lengths × 0.9954) and RPBE (360 eV, lengths × 1.0116). Lengths, charges and moments are r²SCAN's. A route is a chain of hops that carries Cu on without end, at least partly along the named direction, and its migration barrier is its highest point over that defect's lowest form. A guest and its vacancy or extra atom travel together, within about half the cell's width, so routes on which they part are left out. Each activation energy counts from the lowest state in its own cell, so where the boundary binds the mover it can have a higher one than the crystal and still carry more. An activation energy adds the cost of forming that defect from the lowest state of Cu in the same cell, with the host's atoms taken from or given to the perfect crystal.", "known_errors": "In random cases without a gap, a second search, twice as hard and on another potential, changed the easiest direction's value by 0.03 eV on average (2% of the mean value), and by over 0.1 eV in 4 of 32, and the other direction's by 0.02 eV on average (1% of the mean value), and by over 0.1 eV in 3 of 32. In tests, mostly of metals' grain boundaries, a new search in a cell of about twice the area changed the easiest direction's value by 0.15 eV on average (8% of the mean value), and by over 0.1 eV in 7 of 12, and the other direction's by 0.13 eV on average (6% of the mean value), and by over 0.1 eV in 3 of 11. One ordered boundary or interface at 0 K isn't a real one, which is more disordered and has many routes.", "lab_check": "This sort missed its lab check, of activation energies in metals. Differences between guests in one metal were off by 0.41 eV, or 148% of their measured size. Differences between metals' self-diffusion were off by 0.50 eV, or 54% of their measured size. Most guests' measurements are of the triple product, which includes segregation, and were compared with the route's top over the guest in the perfect crystal. The median of three of our higher-energy boundaries stood for a polycrystal. Each was taken in its easiest direction, though a real polycrystal needs the harder ones too.", "clean_boundary": {"method": "r²SCAN", "crystal": "hcp", "sigma": 7, "disorientation_deg": 21.79, "energy_J_m2": 1.159, "excess_volume_A": 0.14, "work_of_separation_J_m2": 4.52, "roomiest_hole_radius_A": 1.98, "roomiest_hole_radius_in_the_bulk_A": 1.89, "repeat_in_coincidence_cells": 1, "found_by": "A search of 5,149 trials on interatomic potentials, ranked by the learned PET-MAD, varied the grains' slide, the boundary's number of atoms and its repeat, at the crystal's composition. r²SCAN relaxed the lowest candidates, and this is the lowest of those that ended soundly, or the simplest that ties with it. Another form lies within 3% of its energy."}, "in_the_perfect_crystal": [{"defect": "Cu on a site", "searched": {"PET-MAD": {"starts": 5, "forms": 1}, "r²SCAN": {"forms": 1}}, "forms": [{"form": "A", "Cu": {"neighbours_A": {"Ru": [2.65, 2.65, 2.65, 2.65, 2.65, 2.65, 2.71, 2.71, 2.71, 2.71, 2.71, 2.71]}, "next_atom_beyond_those_A": 3.78, "Voronoi_volume_A3": 13.6, "from_the_nearest_Ru_site_A": 0.0, "Bader_charge_e": 0.07}, "over_the_lowest_form_eV": {"r²SCAN": 0.0}}], "lowest_form_over_the_lowest_state_of_Cu_here_eV": {"r²SCAN": 0.0, "PBEsol": 0.0, "RPBE": 0.0}}, {"defect": "Cu in place of Ru, with one Ru vacancy", "searched": {"PET-MAD": {"starts": 40, "forms": 9, "paths": 29}, "r²SCAN": {"forms": 6, "paths": 2, "further_tops_looked_at": 2}}, "forms": [{"form": "A", "Cu": {"neighbours_A": {"Ru": [2.62, 2.62, 2.65, 2.67, 2.67, 2.67, 2.67, 2.7, 2.7, 2.72, 2.72]}, "next_atom_beyond_those_A": 3.76, "Voronoi_volume_A3": 14.6, "from_the_nearest_Ru_site_A": 0.03, "Bader_charge_e": 0.06}, "emptiest_Ru_site_before_it_was_emptied": {"neighbours_A": {"Ru": [2.64, 2.64, 2.64, 2.64, 2.64, 2.64, 2.7, 2.7, 2.7, 2.7, 2.7, 2.7]}, "next_atom_beyond_those_A": 3.78, "Voronoi_volume_A3": 13.5}, "nearest_atom_to_that_site_now_A": 2.61, "Cu_to_that_A": 2.62, "over_the_lowest_form_eV": {"r²SCAN": 0.0}}, {"form": "B", "Cu": {"neighbours_A": {"Ru": [2.64, 2.64, 2.64, 2.64, 2.65, 2.65, 2.69, 2.7, 2.71, 2.72, 2.76]}, "next_atom_beyond_those_A": 3.75, "Voronoi_volume_A3": 14.6, "from_the_nearest_Ru_site_A": 0.02, "Bader_charge_e": 0.05}, "emptiest_Ru_site_before_it_was_emptied": {"neighbours_A": {"Ru": [2.64, 2.64, 2.64, 2.64, 2.64, 2.64, 2.7, 2.7, 2.7, 2.7, 2.7, 2.7]}, "next_atom_beyond_those_A": 3.78, "Voronoi_volume_A3": 13.5}, "nearest_atom_to_that_site_now_A": 2.61, "Cu_to_that_A": 2.69, "over_the_lowest_form_eV": {"r²SCAN": 0.03}}], "lowest_form_over_the_lowest_state_of_Cu_here_eV": {"r²SCAN": 2.62, "PBEsol": 2.83, "RPBE": 2.45}, "main_hops": [{"hop": 1, "between_forms": ["A", "A"], "atoms_that_move_A": [["Cu", 2.59]], "Cu_at_the_top": {"neighbours_A": {"Ru": [2.42, 2.42, 2.42, 2.42]}, "next_atom_beyond_those_A": 2.97, "Voronoi_volume_A3": 17.1, "Bader_charge_e": 0.15}, "top_over_its_two_ends_eV": {"r²SCAN": [1.29, 1.29]}, "top_over_the_lowest_form_eV": {"r²SCAN": 1.29}}, {"hop": 2, "between_forms": ["A", "B"], "atoms_that_move_A": [["Ru", 2.6]], "Ru_at_the_top": {"neighbours_A": {"Ru": [2.42, 2.45, 2.46], "Cu": [2.48]}, "next_atom_beyond_those_A": 2.92, "Voronoi_volume_A3": 17.2, "Bader_charge_e": 0.05}, "top_over_its_two_ends_eV": {"r²SCAN": [2.12, 2.09]}, "top_over_the_lowest_form_eV": {"r²SCAN": 2.12}}], "lowest_route_in_any_direction": {"hops_in_a_repeat": 6, "repeat_A": 4.26, "highest_hop": 2, "migration_barrier_eV": {"r²SCAN": 2.12, "PBEsol": 2.18, "RPBE": 1.98}}}, {"defect": "Cu as an interstitial, or on a site beside an interstitial Ru atom", "not_calculated": "The learned potential put this defect's forms, and any routes that it found, over 1 eV above another's."}], "at_the_boundary": [{"defect": "Cu on a site", "searched": {"PET-MAD": {"starts": 22, "forms": 6}, "r²SCAN": {"forms": 3}}, "forms": [{"form": "A", "Cu": {"height_A": 1.19, "neighbours_A": {"Ru": [2.47, 2.57, 2.6, 2.64, 2.67, 2.71, 2.73, 2.73, 2.75, 2.77]}, "next_atom_beyond_those_A": 3.13, "Voronoi_volume_A3": 14.3, "from_the_nearest_Ru_site_A": 0.02, "Bader_charge_e": 0.05}, "over_the_lowest_form_eV": {"r²SCAN": 0.0}}, {"form": "B", "Cu": {"height_A": 1.12, "neighbours_A": {"Ru": [2.58, 2.65, 2.65, 2.66, 2.67, 2.68, 2.68, 2.72, 2.75, 2.77, 2.77, 3.06]}, "next_atom_beyond_those_A": 3.45, "Voronoi_volume_A3": 14.1, "from_the_nearest_Ru_site_A": 0.05, "Bader_charge_e": 0.06}, "over_the_lowest_form_eV": {"r²SCAN": 0.03}}], "lowest_form_over_the_lowest_state_of_Cu_here_eV": {"r²SCAN": 0.0, "PBEsol": 0.0, "RPBE": 0.0}}, {"defect": "Cu in place of Ru, with one Ru vacancy", "searched": {"PET-MAD": {"starts": 192, "forms": 166, "paths": 284}, "r²SCAN": {"forms": 21, "paths": 9, "further_tops_looked_at": 5}}, "forms": [{"form": "A", "Cu": {"height_A": 0.88, "neighbours_A": {"Ru": [2.69, 2.72, 2.75, 2.76, 2.77, 2.78, 2.79, 2.81, 2.83, 2.96, 3.11, 3.29]}, "next_atom_beyond_those_A": 3.63, "Voronoi_volume_A3": 17.7, "from_the_nearest_Ru_site_A": 0.31, "Bader_charge_e": 0.15}, "emptiest_Ru_site_before_it_was_emptied": {"height_A": 1.19, "neighbours_A": {"Ru": [2.48, 2.58, 2.58, 2.63, 2.63, 2.65, 2.73, 2.75, 2.75, 2.75]}, "next_atom_beyond_those_A": 3.11, "Voronoi_volume_A3": 14.1}, "nearest_atom_to_that_site_now_A": 2.17, "Cu_to_that_A": 2.17, "over_the_lowest_form_eV": {"r²SCAN": 0.0}}, {"form": "B", "Cu": {"height_A": 1.19, "neighbours_A": {"Ru": [2.47, 2.57, 2.61, 2.63, 2.67, 2.71, 2.71, 2.72, 2.74, 2.75]}, "next_atom_beyond_those_A": 3.12, "Voronoi_volume_A3": 14.2, "from_the_nearest_Ru_site_A": 0.06, "Bader_charge_e": 0.05}, "emptiest_Ru_site_before_it_was_emptied": {"height_A": 1.19, "neighbours_A": {"Ru": [2.48, 2.58, 2.58, 2.63, 2.63, 2.65, 2.73, 2.75, 2.75, 2.75]}, "next_atom_beyond_those_A": 3.11, "Voronoi_volume_A3": 14.1}, "nearest_atom_to_that_site_now_A": 2.34, "Cu_to_that_A": 4.63, "over_the_lowest_form_eV": {"r²SCAN": 0.05}}, {"form": "C", "Cu": {"height_A": 1.18, "neighbours_A": {"Ru": [2.46, 2.58, 2.61, 2.63, 2.64, 2.7, 2.73, 2.76, 2.79, 3.05]}, "next_atom_beyond_those_A": 3.23, "Voronoi_volume_A3": 15.2, "from_the_nearest_Ru_site_A": 0.02, "Bader_charge_e": 0.04}, "emptiest_Ru_site_before_it_was_emptied": {"height_A": 1.19, "neighbours_A": {"Ru": [2.48, 2.58, 2.58, 2.63, 2.63, 2.65, 2.73, 2.75, 2.75, 2.75]}, "next_atom_beyond_those_A": 3.11, "Voronoi_volume_A3": 14.1}, "nearest_atom_to_that_site_now_A": 2.35, "Cu_to_that_A": 2.74, "over_the_lowest_form_eV": {"r²SCAN": 0.06}}, {"form": "D", "Cu": {"height_A": 1.11, "neighbours_A": {"Ru": [2.61, 2.65, 2.65, 2.66, 2.68, 2.69, 2.69, 2.69, 2.75, 2.77, 2.78, 3.04]}, "next_atom_beyond_those_A": 3.44, "Voronoi_volume_A3": 14.1, "from_the_nearest_Ru_site_A": 0.07, "Bader_charge_e": 0.06}, "emptiest_Ru_site_before_it_was_emptied": {"height_A": 1.19, "neighbours_A": {"Ru": [2.48, 2.58, 2.58, 2.63, 2.63, 2.65, 2.73, 2.75, 2.75, 2.75]}, "next_atom_beyond_those_A": 3.11, "Voronoi_volume_A3": 14.1}, "nearest_atom_to_that_site_now_A": 2.35, "Cu_to_that_A": 6.42, "over_the_lowest_form_eV": {"r²SCAN": 0.11}}, {"form": "E", "Cu": {"height_A": 1.13, "neighbours_A": {"Ru": [2.55, 2.63, 2.63, 2.63, 2.66, 2.67, 2.68, 2.71, 2.79, 2.79, 3.04]}, "next_atom_beyond_those_A": 3.43, "Voronoi_volume_A3": 14.9, "from_the_nearest_Ru_site_A": 0.04, "Bader_charge_e": 0.04}, "emptiest_Ru_site_before_it_was_emptied": {"height_A": 1.19, "neighbours_A": {"Ru": [2.48, 2.58, 2.58, 2.63, 2.63, 2.65, 2.73, 2.75, 2.75, 2.75]}, "next_atom_beyond_those_A": 3.11, "Voronoi_volume_A3": 14.1}, "nearest_atom_to_that_site_now_A": 2.34, "Cu_to_that_A": 2.74, "over_the_lowest_form_eV": {"r²SCAN": 0.13}}, {"form": "F", "Cu": {"height_A": 1.13, "neighbours_A": {"Ru": [2.56, 2.64, 2.64, 2.66, 2.67, 2.67, 2.69, 2.72, 2.75, 2.77, 2.77, 3.03]}, "next_atom_beyond_those_A": 3.5, "Voronoi_volume_A3": 14.0, "from_the_nearest_Ru_site_A": 0.04, "Bader_charge_e": 0.05}, "emptiest_Ru_site_before_it_was_emptied": {"height_A": 1.19, "neighbours_A": {"Ru": [2.48, 2.58, 2.58, 2.63, 2.63, 2.65, 2.73, 2.75, 2.75, 2.75]}, "next_atom_beyond_those_A": 3.11, "Voronoi_volume_A3": 14.1}, "nearest_atom_to_that_site_now_A": 2.33, "Cu_to_that_A": 4.78, "over_the_lowest_form_eV": {"r²SCAN": 0.13}}, {"form": "G", "Cu": {"height_A": 1.19, "neighbours_A": {"Ru": [2.45, 2.57, 2.59, 2.62, 2.68, 2.7, 2.73, 2.73, 2.76]}, "next_atom_beyond_those_A": 3.18, "Voronoi_volume_A3": 15.2, "from_the_nearest_Ru_site_A": 0.07, "Bader_charge_e": 0.04}, "emptiest_Ru_site_before_it_was_emptied": {"height_A": 1.16, "neighbours_A": {"Ru": [2.6, 2.61, 2.62, 2.63, 2.65, 2.7, 2.7, 2.72, 2.73, 2.74, 2.75]}, "next_atom_beyond_those_A": 3.11, "Voronoi_volume_A3": 14.0}, "nearest_atom_to_that_site_now_A": 2.49, "Cu_to_that_A": 2.71, "over_the_lowest_form_eV": {"r²SCAN": 0.42}}], "lowest_form_over_the_lowest_state_of_Cu_here_eV": {"r²SCAN": 1.79, "PBEsol": 2.01, "RPBE": 1.63}, "main_hops": [{"hop": 1, "between_forms": ["E", "G"], "atoms_that_move_A": [["Cu", 2.7]], "Cu_at_the_top": {"height_A": 1.11, "neighbours_A": {"Ru": [2.41, 2.41, 2.45, 2.51, 2.72]}, "next_atom_beyond_those_A": 2.99, "Voronoi_volume_A3": 17.1, "Bader_charge_e": 0.1}, "top_over_its_two_ends_eV": {"r²SCAN": [1.08, 0.79]}, "top_over_the_lowest_form_eV": {"r²SCAN": 1.21}}, {"hop": 2, "between_forms": ["E", "one that isn't listed"], "atoms_that_move_A": [["Ru", 2.77]], "Ru_at_the_top": {"height_A": 0.97, "neighbours_A": {"Ru": [2.39, 2.54, 2.56, 2.7, 2.85, 2.85], "Cu": [2.45]}, "next_atom_beyond_those_A": 3.06, "Voronoi_volume_A3": 17.0, "Bader_charge_e": 0.01}, "top_over_the_lowest_form_eV": {"r²SCAN": 1.57}}, {"hop": 3, "between_forms": ["one that isn't listed", "one that isn't listed"], "atoms_that_move_A": [["Ru", 2.52]], "Ru_at_the_top": {"height_A": 0.93, "neighbours_A": {"Ru": [2.45, 2.46, 2.5, 2.58, 2.65, 2.73, 2.99]}, "next_atom_beyond_those_A": 3.12, "Voronoi_volume_A3": 17.0, "Bader_charge_e": 0.03}, "top_over_the_lowest_form_eV": {"r²SCAN": 1.57}}, {"hop": 4, "between_forms": ["G", "one that isn't listed"], "atoms_that_move_A": [["Ru", 2.54]], "Ru_at_the_top": {"height_A": 0.99, "neighbours_A": {"Ru": [2.43, 2.48, 2.56, 2.67, 2.79, 2.95], "Cu": [2.49]}, "next_atom_beyond_those_A": 3.12, "Voronoi_volume_A3": 17.0, "Bader_charge_e": 0.03, "moment_muB": 0.57}, "top_over_the_lowest_form_eV": {"r²SCAN": 1.58}}, {"hop": 5, "between_forms": ["D", "F"], "atoms_that_move_A": [["Ru", 2.76]], "Ru_at_the_top": {"height_A": 0.89, "neighbours_A": {"Ru": [2.39, 2.48, 2.51, 2.53, 2.53]}, "next_atom_beyond_those_A": 3.03, "Voronoi_volume_A3": 16.9, "Bader_charge_e": 0.03}, "top_over_its_two_ends_eV": {"r²SCAN": [1.5, 1.48]}, "top_over_the_lowest_form_eV": {"r²SCAN": 1.61}}], "lowest_route_along_[3-1-20]": {"hops_in_a_repeat": 14, "repeat_A": {"[3-1-20]": 6.19, "[-15-40]": 3.58}, "highest_hop": 5, "migration_barrier_eV": {"r²SCAN": 1.61, "PBEsol": 1.69, "RPBE": 1.57}}, "lowest_route_along_[-15-40]": {"hops_in_a_repeat": 14, "repeat_A": {"[3-1-20]": 6.19, "[-15-40]": 3.58}, "highest_hop": 5, "migration_barrier_eV": {"r²SCAN": 1.61, "PBEsol": 1.69, "RPBE": 1.57}}}, {"defect": "Cu as an interstitial, or on a site beside an interstitial Ru atom", "not_calculated": "The learned potential put this defect's forms, and any routes that it found, over 1 eV above another's."}], "result": {"in the perfect crystal": {"carried_in_r²SCAN_by": "Cu in place of Ru, with one Ru vacancy", "activation_energy_eV": {"r²SCAN": 4.74, "PBEsol": 5.02, "RPBE": 4.43}}, "along [3-1-20]": {"carried_in_r²SCAN_by": "Cu in place of Ru, with one Ru vacancy", "activation_energy_eV": {"r²SCAN": 3.4, "PBEsol": 3.69, "RPBE": 3.2}}, "along [-15-40]": {"carried_in_r²SCAN_by": "Cu in place of Ru, with one Ru vacancy", "activation_energy_eV": {"r²SCAN": 3.4, "PBEsol": 3.69, "RPBE": 3.2}}, "easiest_top_over_the_lowest_state_in_the_perfect_crystal_eV": {"r²SCAN": 2.83, "PBEsol": 3.11, "RPBE": 2.65}, "easiest_direction_less_the_perfect_crystal_eV": {"r²SCAN": -1.34, "PBEsol": -1.33, "RPBE": -1.23}, "with_the_segregation_energy_counted": {"about": "That difference plus the segregation energy is the change in the activation energy of the flux of Cu, while it's dilute and in equilibrium with the perfect crystal. A strongly bound one soon fills its sites, and then gains less.", "easiest_direction_less_the_perfect_crystal_eV": {"r²SCAN": -1.92, "PBEsol": -1.91, "RPBE": -1.78}, "agreement": "The methods agree on the sign. In r²SCAN, PBEsol and RPBE that flux has a lower activation energy along the boundary. They span 0.14 eV, or 7% of the largest."}, "log10_rates": {"about": "The common logarithm of (kT/h) exp(−E/kT), per second, with that activation energy as E. The prefactor is assumed, and entropies and correlation are left out, so it may be off by a few powers of ten.", "at_100_C": {"easiest direction": {"r²SCAN": -33.0, "PBEsol": -36.9, "RPBE": -30.3, "spread": 6.6}, "perfect crystal": {"r²SCAN": -51.1, "PBEsol": -54.9, "RPBE": -46.9, "spread": 8.0}}, "at_400_C": {"easiest direction": {"r²SCAN": -12.3, "PBEsol": -14.5, "RPBE": -10.8, "spread": 3.7}, "perfect crystal": {"r²SCAN": -22.3, "PBEsol": -24.4, "RPBE": -20.0, "spread": 4.4}}}}, "structures": {"of": "Cu in place of Ru, with one Ru vacancy, at the boundary, relaxed in r²SCAN", "cell_A": [[12.3917, 0.0, 0.0], [-6.1959, 10.7316, 0.0], [0.0, 0.0, 25.8435]], "boundary_at_z_A": 12.92, "symbols": "Ru Ru Ru Ru Ru Ru Ru Ru Ru Ru Ru Ru Ru Ru Ru Ru Ru Ru Ru Ru Ru Ru Ru Ru Ru Ru Ru Ru Ru Ru Ru Ru Ru Ru Ru Ru Ru Ru Ru Ru Ru Ru Ru Ru Ru Ru Ru Ru Ru Ru Ru Ru Ru Ru Ru Ru Ru Ru Ru Ru Ru Ru Ru Ru Ru Ru Ru Ru Ru Ru Ru Ru Ru Ru Ru Ru Ru Ru Ru Ru Ru Ru Ru Ru Ru Ru Ru Ru Ru Ru Ru Ru Ru Ru Ru Ru Ru Ru Ru Ru Ru Ru Ru Ru Ru Ru Ru Ru Ru Ru Ru Ru Ru Ru Ru Ru Ru Ru Ru Ru Ru Ru Ru Ru Ru Ru Ru Ru Ru Ru Ru Ru Ru Ru Ru Ru Ru Ru Ru Ru Ru Ru Ru Ru Ru Ru Ru Ru Ru Ru Ru Ru Ru Ru Ru Ru Ru Ru Ru Ru Ru Ru Ru Ru Ru Ru Ru Ru Ru Ru Ru Ru Ru Ru Ru Ru Ru Ru Ru Ru Ru Ru Ru Ru Ru Ru Ru Ru Ru Ru Ru Ru Ru Ru Ru Ru Ru Ru Ru Ru Ru Ru Ru Ru Ru Ru Ru Ru Ru Ru Ru Ru Ru Ru Ru Ru Ru Ru Ru Ru Ru Ru Ru Ru Ru Ru Ru Ru Ru Ru Ru Ru Ru Ru Ru Ru Ru Ru Ru Ru Ru Ru Ru Ru Ru Ru Ru Ru Ru Ru Cu", "lowest_form_A": [[2.06, 3.58, 1.09], [-0.6, 4.1, 1.16], [-2.34, 2.05, 1.16], [-3.25, 4.58, 1.16], [0.36, 1.55, 1.19], [1.16, 6.06, 1.19], [4.67, 3.12, 1.19], [-4.67, 3.12, 24.66], [-0.36, 1.55, 24.66], [-1.16, 6.06, 24.66], [2.34, 2.05, 24.69], [3.25, 4.58, 24.69], [0.6, 4.1, 24.69], [-2.06, 3.58, 24.75], [8.26, 7.15, 1.09], [5.6, 7.68, 1.16], [3.85, 5.62, 1.16], [2.94, 8.16, 1.16], [6.56, 5.12, 1.19], [7.35, 9.64, 1.19], [10.87, 6.7, 1.19], [1.52, 6.7, 24.66], [5.83, 5.12, 24.66], [5.04, 9.64, 24.66], [8.54, 5.62, 24.69], [9.45, 8.16, 24.69], [6.8, 7.68, 24.69], [4.13, 7.15, 24.75], [2.06, 10.73, 1.09], [-0.6, 11.26, 1.16], [-2.34, 9.2, 1.16], [-3.25, 11.74, 1.16], [0.36, 8.7, 1.19], [1.16, 13.22, 1.19], [4.67, 10.27, 1.19], [-4.67, 10.27, 24.66], [-0.36, 8.7, 24.66], [-1.16, 13.22, 24.66], [2.34, 9.2, 24.69], [3.25, 11.74, 24.69], [0.6, 11.26, 24.69], [-2.06, 10.73, 24.75], [-4.7, 4.07, 3.26], [-1.16, 1.04, 3.26], [-0.31, 5.62, 3.27], [3.24, 2.55, 3.26], [0.6, 3.08, 3.26], [2.38, 5.11, 3.26], [-2.06, 3.58, 3.3], [2.08, 3.58, 5.38], [-2.35, 2.05, 5.39], [-0.58, 4.09, 5.39], [-3.22, 4.6, 5.4], [0.32, 1.53, 5.39], [1.19, 6.12, 5.4], [4.73, 3.07, 5.4], [-0.28, 5.62, 7.55], [-1.15, 1.03, 7.53], [-4.69, 4.08, 7.54], [2.38, 5.11, 7.55], [0.6, 3.07, 7.55], [3.27, 2.56, 7.55], [-2.04, 3.58, 7.57], [2.09, 3.58, 9.63], [-3.2, 4.61, 9.68], [-0.55, 4.11, 9.69], [-2.33, 2.05, 9.67], [4.74, 3.08, 9.66], [1.18, 6.11, 9.68], [0.34, 1.54, 9.66], [-1.12, 1.08, 11.72], [-4.64, 4.03, 11.74], [0.65, 3.03, 11.8], [2.4, 5.11, 11.76], [3.3, 2.59, 11.76], [-2.06, 3.55, 11.86], [2.06, 3.54, 13.99], [-2.38, 5.12, 14.09], [-3.3, 2.58, 14.08], [-0.64, 3.04, 14.05], [4.64, 4.02, 14.1], [1.12, 1.07, 14.12], [-0.34, 1.54, 16.18], [-1.18, 6.1, 16.18], [-4.74, 3.08, 16.18], [3.19, 4.61, 16.16], [0.55, 4.12, 16.16], [2.33, 2.05, 16.18], [-2.08, 3.58, 16.21], [2.03, 3.58, 18.27], [-3.27, 2.56, 18.3], [-0.61, 3.07, 18.3], [-2.38, 5.11, 18.3], [1.15, 1.02, 18.31], [0.28, 5.62, 18.3], [4.69, 4.08, 18.3], [-1.19, 6.12, 20.44], [-0.32, 1.53, 20.45], [-4.73, 3.07, 20.45], [3.22, 4.6, 20.44], [0.58, 4.09, 20.46], [2.35, 2.05, 20.46], [-2.08, 3.58, 20.46], [2.06, 3.58, 22.54], [-3.24, 2.55, 22.58], [-0.6, 3.08, 22.59], [-2.38, 5.11, 22.59], [0.31, 5.62, 22.58], [1.16, 1.04, 22.59], [4.7, 4.07, 22.58], [1.49, 7.65, 3.26], [5.03, 4.62, 3.26], [5.89, 9.2, 3.26], [9.44, 6.13, 3.26], [6.8, 6.65, 3.26], [8.57, 8.68, 3.26], [4.14, 7.16, 3.3], [8.28, 7.15, 5.37], [3.85, 5.62, 5.38], [5.62, 7.66, 5.38], [2.97, 8.18, 5.38], [6.52, 5.11, 5.4], [7.39, 9.7, 5.39], [10.93, 6.65, 5.4], [5.92, 9.2, 7.53], [5.04, 4.61, 7.53], [1.5, 7.66, 7.53], [8.58, 8.69, 7.55], [6.82, 6.64, 7.55], [9.47, 6.14, 7.56], [4.16, 7.16, 7.56], [8.29, 7.15, 9.63], [2.99, 8.18, 9.66], [5.64, 7.65, 9.66], [3.87, 5.63, 9.66], [10.97, 6.64, 9.72], [7.4, 9.7, 9.67], [6.54, 5.11, 9.67], [5.87, 9.19, 11.73], [5.06, 4.68, 11.74], [1.58, 7.6, 11.75], [6.85, 6.62, 11.78], [8.56, 8.69, 11.76], [9.46, 6.15, 11.8], [4.15, 7.17, 11.82], [8.23, 7.17, 14.02], [3.83, 8.69, 14.08], [2.9, 6.14, 14.04], [5.53, 6.62, 14.07], [10.82, 7.58, 14.1], [6.52, 9.18, 14.12], [7.34, 4.68, 14.11], [5.85, 5.11, 16.18], [5.0, 9.7, 16.17], [1.42, 6.63, 16.13], [9.4, 8.18, 16.18], [6.75, 7.65, 16.18], [8.53, 5.63, 16.19], [4.1, 7.15, 16.21], [8.23, 7.16, 18.28], [2.92, 6.14, 18.29], [5.58, 6.64, 18.3], [3.81, 8.68, 18.29], [7.35, 4.6, 18.31], [6.47, 9.2, 18.31], [10.89, 7.66, 18.31], [5.0, 9.7, 20.45], [5.88, 5.11, 20.45], [1.46, 6.65, 20.44], [9.43, 8.18, 20.46], [6.77, 7.66, 20.46], [8.54, 5.62, 20.46], [4.11, 7.15, 20.48], [8.25, 7.15, 22.54], [2.95, 6.13, 22.59], [5.59, 6.65, 22.59], [3.82, 8.68, 22.58], [6.5, 9.2, 22.59], [7.36, 4.62, 22.59], [10.9, 7.65, 22.59], [-4.7, 11.23, 3.26], [-1.16, 8.19, 3.26], [-0.31, 12.78, 3.26], [3.24, 9.7, 3.26], [0.6, 10.23, 3.26], [2.38, 12.26, 3.26], [-2.06, 10.73, 3.3], [2.08, 10.73, 5.37], [-2.34, 9.2, 5.39], [-0.58, 11.24, 5.38], [-3.23, 11.75, 5.38], [0.32, 8.69, 5.41], [1.2, 13.28, 5.4], [4.73, 10.23, 5.39], [-0.28, 12.78, 7.53], [-1.16, 8.17, 7.55], [-4.69, 11.24, 7.53], [2.39, 12.26, 7.54], [0.61, 10.22, 7.55], [3.26, 9.71, 7.54], [-2.04, 10.73, 7.56], [2.09, 10.73, 9.63], [-3.2, 11.76, 9.66], [-0.56, 11.23, 9.66], [-2.34, 9.2, 9.68], [4.74, 10.23, 9.66], [1.2, 13.27, 9.67], [0.34, 8.68, 9.68], [-0.31, 12.77, 11.73], [-1.12, 8.27, 11.78], [-4.64, 11.22, 11.73], [0.62, 10.21, 11.77], [2.41, 12.28, 11.76], [3.28, 9.72, 11.76], [-2.02, 10.71, 11.83], [2.02, 10.7, 14.01], [-2.42, 12.29, 14.08], [-3.28, 9.71, 14.08], [-0.62, 10.21, 14.07], [4.65, 11.22, 14.11], [0.31, 12.76, 14.12], [1.13, 8.26, 14.07], [-0.34, 8.67, 16.16], [-1.21, 13.27, 16.18], [-4.74, 10.23, 16.18], [3.2, 11.76, 16.18], [0.56, 11.23, 16.18], [2.34, 9.2, 16.16], [-2.09, 10.73, 16.22], [2.04, 10.73, 18.28], [-3.26, 9.71, 18.3], [-0.61, 10.22, 18.29], [-2.39, 12.26, 18.3], [1.16, 8.17, 18.3], [0.28, 12.78, 18.31], [4.69, 11.24, 18.31], [-1.19, 13.28, 20.45], [-0.31, 8.68, 20.43], [-4.73, 10.22, 20.45], [3.23, 11.75, 20.46], [0.58, 11.24, 20.46], [2.35, 9.2, 20.46], [-2.08, 10.73, 20.48], [2.06, 10.73, 22.54], [-3.24, 9.7, 22.59], [-0.6, 10.23, 22.58], [-2.38, 12.26, 22.58], [0.31, 12.77, 22.59], [1.16, 8.19, 22.59], [4.7, 11.23, 22.59], [-0.3, 5.62, 12.04]], "top_of_the_easiest_route_A": [[2.06, 3.58, 1.09], [-0.6, 4.1, 1.16], [-2.34, 2.05, 1.16], [-3.25, 4.58, 1.16], [0.36, 1.55, 1.19], [1.16, 6.06, 1.19], [4.67, 3.12, 1.19], [-4.67, 3.12, 24.66], [-0.36, 1.55, 24.66], [-1.16, 6.06, 24.66], [2.34, 2.05, 24.69], [3.25, 4.58, 24.69], [0.6, 4.1, 24.69], [-2.06, 3.58, 24.75], [8.26, 7.15, 1.09], [5.6, 7.68, 1.16], [3.85, 5.62, 1.16], [2.94, 8.16, 1.16], [6.56, 5.12, 1.19], [7.35, 9.64, 1.19], [10.87, 6.7, 1.19], [1.52, 6.7, 24.66], [5.83, 5.12, 24.66], [5.04, 9.64, 24.66], [8.54, 5.62, 24.69], [9.45, 8.16, 24.69], [6.8, 7.68, 24.69], [4.13, 7.15, 24.75], [2.06, 10.73, 1.09], [-0.6, 11.26, 1.16], [-2.34, 9.2, 1.16], [-3.25, 11.74, 1.16], [0.36, 8.7, 1.19], [1.16, 13.22, 1.19], [4.67, 10.27, 1.19], [-4.67, 10.27, 24.66], [-0.36, 8.7, 24.66], [-1.16, 13.22, 24.66], [2.34, 9.2, 24.69], [3.25, 11.74, 24.69], [0.6, 11.26, 24.69], [-2.06, 10.73, 24.75], [-4.7, 4.07, 3.26], [-1.16, 1.04, 3.25], [-0.31, 5.62, 3.26], [3.24, 2.54, 3.26], [0.6, 3.07, 3.27], [2.38, 5.1, 3.26], [-2.06, 3.57, 3.3], [2.09, 3.57, 5.38], [-2.34, 2.04, 5.39], [-0.57, 4.08, 5.38], [-3.23, 4.59, 5.39], [0.32, 1.52, 5.39], [1.2, 6.11, 5.4], [4.74, 3.06, 5.4], [-0.28, 5.6, 7.54], [-1.15, 1.01, 7.52], [-4.7, 4.07, 7.54], [2.39, 5.09, 7.55], [0.62, 3.05, 7.55], [3.28, 2.54, 7.55], [-2.04, 3.57, 7.56], [2.1, 3.54, 9.64], [-3.21, 4.59, 9.67], [-0.55, 4.05, 9.65], [-2.32, 2.04, 9.66], [4.77, 3.05, 9.74], [1.21, 6.08, 9.68], [0.36, 1.52, 9.64], [-0.33, 5.59, 11.74], [-1.1, 1.07, 11.74], [-4.6, 4.0, 11.75], [2.4, 5.09, 11.79], [3.33, 2.54, 11.82], [-2.06, 3.57, 11.82], [2.05, 3.62, 14.02], [-2.36, 5.15, 14.08], [-0.62, 3.1, 14.07], [5.54, 3.15, 13.81], [0.34, 5.65, 14.11], [1.12, 1.12, 14.09], [-0.35, 1.56, 16.18], [-1.2, 6.16, 16.18], [-4.82, 3.08, 16.06], [3.24, 4.63, 16.16], [0.56, 4.11, 16.17], [2.31, 2.08, 16.2], [-2.09, 3.6, 16.19], [2.04, 3.6, 18.28], [-3.29, 2.58, 18.27], [-0.62, 3.09, 18.3], [-2.38, 5.12, 18.29], [1.14, 1.04, 18.31], [0.28, 5.64, 18.3], [4.69, 4.1, 18.3], [-1.19, 6.14, 20.45], [-0.32, 1.54, 20.45], [-4.74, 3.08, 20.42], [3.23, 4.61, 20.46], [0.57, 4.1, 20.46], [2.34, 2.06, 20.45], [-2.09, 3.59, 20.47], [2.06, 3.58, 22.55], [-3.25, 2.56, 22.58], [-0.6, 3.08, 22.59], [-2.38, 5.11, 22.58], [0.3, 5.62, 22.59], [1.16, 1.04, 22.59], [4.7, 4.08, 22.58], [1.49, 7.64, 3.26], [5.03, 4.61, 3.26], [5.89, 9.19, 3.26], [9.44, 6.12, 3.26], [6.79, 6.65, 3.26], [8.57, 8.68, 3.26], [4.14, 7.15, 3.3], [8.27, 7.14, 5.37], [3.85, 5.61, 5.39], [5.62, 7.65, 5.39], [2.97, 8.16, 5.39], [6.51, 5.1, 5.4], [7.39, 9.69, 5.4], [10.93, 6.64, 5.39], [5.92, 9.18, 7.54], [5.04, 4.58, 7.56], [1.5, 7.64, 7.54], [8.58, 8.67, 7.55], [6.81, 6.62, 7.56], [9.46, 6.12, 7.54], [4.15, 7.13, 7.57], [8.29, 7.14, 9.63], [2.99, 8.16, 9.67], [5.63, 7.63, 9.67], [3.87, 5.59, 9.69], [10.94, 6.64, 9.66], [7.41, 9.68, 9.66], [6.52, 5.08, 9.73], [5.9, 9.17, 11.72], [5.07, 4.73, 11.9], [1.56, 7.58, 11.74], [6.84, 6.62, 11.79], [8.59, 8.69, 11.76], [9.48, 6.14, 11.76], [4.13, 7.13, 11.85], [8.24, 7.2, 14.02], [3.79, 8.75, 14.09], [2.9, 6.21, 14.06], [5.58, 6.67, 14.06], [10.86, 7.7, 14.13], [6.5, 9.2, 14.12], [7.41, 4.81, 14.08], [5.84, 5.11, 16.15], [4.99, 9.72, 16.18], [1.46, 6.68, 16.19], [9.4, 8.22, 16.2], [6.76, 7.68, 16.19], [8.56, 5.66, 16.18], [4.1, 7.17, 16.2], [8.24, 7.17, 18.28], [2.93, 6.14, 18.29], [5.58, 6.66, 18.29], [3.81, 8.7, 18.3], [7.35, 4.61, 18.29], [6.47, 9.21, 18.31], [10.89, 7.68, 18.32], [5.0, 9.72, 20.45], [5.88, 5.12, 20.43], [1.46, 6.66, 20.45], [9.42, 8.19, 20.46], [6.77, 7.67, 20.46], [8.54, 5.63, 20.45], [4.12, 7.16, 20.46], [8.25, 7.16, 22.54], [2.95, 6.13, 22.59], [5.6, 6.65, 22.58], [3.82, 8.68, 22.58], [6.5, 9.2, 22.59], [7.36, 4.62, 22.59], [10.9, 7.65, 22.59], [-4.7, 11.22, 3.26], [-1.16, 8.19, 3.26], [-0.31, 12.77, 3.26], [3.24, 9.7, 3.26], [0.6, 10.23, 3.26], [2.38, 12.26, 3.26], [-2.06, 10.73, 3.3], [2.08, 10.72, 5.37], [-2.35, 9.19, 5.38], [-0.57, 11.23, 5.38], [-3.22, 11.75, 5.4], [0.32, 8.67, 5.39], [1.19, 13.27, 5.4], [4.73, 10.22, 5.4], [-0.28, 12.76, 7.54], [-1.15, 8.16, 7.53], [-4.69, 11.22, 7.54], [2.39, 12.25, 7.55], [0.62, 10.2, 7.54], [3.27, 9.69, 7.54], [-2.05, 10.72, 7.57], [2.1, 10.71, 9.62], [-3.2, 11.75, 9.7], [-0.55, 11.2, 9.65], [-2.33, 9.18, 9.67], [4.75, 10.22, 9.66], [1.21, 13.24, 9.68], [0.35, 8.67, 9.66], [-0.21, 12.66, 11.81], [-1.1, 8.18, 11.72], [-4.62, 11.14, 11.76], [0.64, 10.17, 11.79], [2.42, 12.24, 11.76], [3.31, 9.74, 11.75], [-2.04, 10.7, 11.84], [2.07, 10.72, 13.99], [-2.48, 12.24, 14.17], [-3.28, 9.78, 14.08], [-0.63, 10.22, 14.06], [4.64, 11.23, 14.1], [2.91, 13.33, 14.03], [1.13, 8.25, 14.12], [-0.34, 8.72, 16.19], [-1.22, 13.31, 16.21], [-4.75, 10.26, 16.18], [3.18, 11.79, 16.16], [0.55, 11.29, 16.16], [2.33, 9.23, 16.18], [-2.08, 10.74, 16.24], [2.03, 10.76, 18.27], [-3.27, 9.72, 18.31], [-0.61, 10.24, 18.3], [-2.41, 12.27, 18.34], [1.15, 8.2, 18.32], [0.27, 12.79, 18.29], [4.68, 11.26, 18.3], [-1.19, 13.29, 20.45], [-0.32, 8.7, 20.45], [-4.74, 10.24, 20.45], [3.22, 11.77, 20.44], [0.58, 11.25, 20.46], [2.35, 9.21, 20.46], [-2.08, 10.74, 20.48], [2.06, 10.74, 22.54], [-3.24, 9.71, 22.59], [-0.6, 10.24, 22.59], [-2.38, 12.27, 22.59], [0.31, 12.78, 22.58], [1.16, 8.2, 22.59], [4.7, 11.23, 22.58], [0.68, 3.03, 11.81]]}, "run_times": ["search for forms and paths on the learned potential PET-MAD, 16 runs (95 to 252 atoms): 2 to 3,589 s each on 8 vCPUs (AMD EPYC, Intel Xeon).", "search for forms and paths on the learned potential PET-MAD, 2 runs (251 to 253 atoms): 5,763 to 8,645 s each on 16 vCPUs (AMD EPYC).", "force constants on the learned potential PET-MAD, from which DFT's optimiser starts, 12 runs (251 to 252 atoms): 91 to 431 s each on 8 vCPUs (AMD EPYC, Intel Xeon).", "r²SCAN relaxations of forms, paths and saddles in the DFT code, 15 runs (251 to 252 atoms): 17 to 144 s each on one H100.", "r²SCAN single point, with a search for lower electronic states, in the DFT code, 14 runs (251 to 252 atoms): 88 to 136 s each on one H100.", "PBEsol stresses of the perfect crystal, for its lattice, in the DFT code (2 atoms): 13 s on 16 vCPUs (AMD EPYC).", "PBEsol single point, with a search for lower electronic states, in the DFT code, 6 runs (251 to 252 atoms): 42 to 46 s each on one H100.", "RPBE stresses of the perfect crystal, for its lattice, in the DFT code (2 atoms): 13 s on 16 vCPUs (AMD EPYC).", "RPBE single point, with a search for lower electronic states, in the DFT code, 6 runs (251 to 252 atoms): 45 to 50 s each on one H100.", "r²SCAN single point, with a search for lower electronic states, in the DFT code (252 atoms): 91 s on one H200.", "PBEsol single point, with a search for lower electronic states, in the DFT code (252 atoms): 43 s on one H200.", "RPBE single point, with a search for lower electronic states, in the DFT code (252 atoms): 50 s on one H200.", "r²SCAN relaxations of forms, paths and saddles in the DFT code, 6 runs (95 to 96 atoms): 133 to 726 s each on 8 vCPUs (AMD EPYC).", "r²SCAN single point, with a search for lower electronic states, in the DFT code, 6 runs (95 to 96 atoms): 554 to 676 s each on 8 vCPUs (AMD EPYC).", "PBEsol single point, with a search for lower electronic states, in the DFT code, 5 runs (95 to 96 atoms): 238 to 297 s each on 8 vCPUs (AMD EPYC).", "RPBE single point, with a search for lower electronic states, in the DFT code, 5 runs (95 to 96 atoms): 251 to 352 s each on 8 vCPUs (AMD EPYC)."]}